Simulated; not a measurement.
{"series": "Ta at the grain boundaries of Ir (fcc)", "what_changes": "the boundary", "about": "These values are gathered from the members' own records, and the series may have further members that aren't given here. A pair of members is compared in the methods that have both. The methods disagree on it if two put it in opposite orders, each by more than any stated margin, and it's otherwise too close to tell if one is within that margin. Signs are counted likewise. A percentage is null where the mean size is within the margin. Agreement between methods doesn't show that they're right.", "quantities": [{"quantity": "segregation energy, in eV: the guest's lowest form at the boundary less its lowest in the bulk, so negative where it's bound", "methods_and_checks": ["r²SCAN relaxations, from a learned potential's search, with the other methods as single points on those structures, scaled to their own lattices. They're at 0 K, with one guest in a small periodic cell. In our tests on 14 cases in metals, twice the area moved the lowest segregation energy by 0.04 eV on average (6% of the mean size, and at most 0.20 eV), and the change in the work of separation by 0.05 eV on average (5% of the mean size, and at most 0.39 eV). Harder searches on other potentials found a form over 0.05 eV lower, in the bulk or at the boundary, in none of 40 random cases, and on the faces in 1 of 40. This sort missed its lab check, of segregation energies in metals. Differences between guests' enthalpies in one metal were off by 0.43 eV, or 139% of their measured size. The median of three of our higher-energy boundaries stood for a polycrystal. Ours is the lowest site's energy at 0 K, while a measurement is made hot, and averages over many sites."], "members": [{"member": "Σ3 (111)[1-10] symmetric tilt boundary", "r²SCAN": -0.11, "PBEsol": -0.11, "RPBE": -0.1}, {"member": "Σ11 (113)[1-10] symmetric tilt boundary", "r²SCAN": -0.07, "PBEsol": -0.1, "RPBE": -0.08}, {"member": "Σ3 (112)[1-10] symmetric tilt boundary", "r²SCAN": -0.1, "PBEsol": -0.1, "RPBE": -0.09}, {"member": "Σ9 (221)[1-10] symmetric tilt boundary", "r²SCAN": -0.27, "PBEsol": -0.26, "RPBE": -0.24}, {"member": "Σ5 (001) twist boundary", "r²SCAN": -0.24, "PBEsol": -0.25, "RPBE": -0.23}, {"member": "Σ7 (321)[-111] symmetric tilt boundary", "r²SCAN": -0.16, "PBEsol": -0.19, "RPBE": -0.16}, {"member": "Σ9 (114)[1-10] symmetric tilt boundary", "r²SCAN": -0.58, "PBEsol": -0.67, "RPBE": -0.56}, {"member": "Σ5 (210)[001] symmetric tilt boundary", "r²SCAN": -0.18, "PBEsol": -0.18, "RPBE": -0.16}, {"member": "Σ5 (310)[001] symmetric tilt boundary", "r²SCAN": -0.35, "PBEsol": -0.33, "RPBE": -0.31}], "agreement": {"margin": 0.05, "all methods": {"on_each_member's_sign": {"agree": 9, "disagree": 0}, "on_each_pair's_order": {"agree": 30, "disagree": 0, "too_close_to_tell": 6}}, "PBEsol against r²SCAN": {"on_each_member's_sign": {"agree": 9, "disagree": 0}, "on_each_pair's_order": {"agree": 30, "disagree": 0, "too_close_to_tell": 6}, "mean_difference": -0.0144, "mean_absolute_difference_as_percent_of_the_mean_size": 9.2, "mean_absolute_difference_in_changes_between_members_as_percent_of_their_mean_size": 19.7}, "RPBE against r²SCAN": {"on_each_member's_sign": {"agree": 9, "disagree": 0}, "on_each_pair's_order": {"agree": 30, "disagree": 0, "too_close_to_tell": 6}, "mean_difference": 0.0144, "mean_absolute_difference_as_percent_of_the_mean_size": 7.3, "mean_absolute_difference_in_changes_between_members_as_percent_of_their_mean_size": 10.0}}}, {"quantity": "change in the ideal work of separation, in eV for each guest, when the boundary is parted into two free faces, with the guest in its lowest form on or just under either face", "methods_and_checks": ["r²SCAN relaxations, from a learned potential's search, with the other methods as single points on those structures, scaled to their own lattices. They're at 0 K, with one guest in a small periodic cell. In our tests on 14 cases in metals, twice the area moved the lowest segregation energy by 0.04 eV on average (6% of the mean size, and at most 0.20 eV), and the change in the work of separation by 0.05 eV on average (5% of the mean size, and at most 0.39 eV). Harder searches on other potentials found a form over 0.05 eV lower, in the bulk or at the boundary, in none of 40 random cases, and on the faces in 1 of 40. This sort passed its lab check, of the sign of a guest's effect on cohesion in metals. Most of those measurements are loose, and the size of the change is unchecked."], "members": [{"member": "Σ3 (111)[1-10] symmetric tilt boundary", "r²SCAN": -0.33, "PBEsol": -0.28, "RPBE": -0.29}, {"member": "Σ11 (113)[1-10] symmetric tilt boundary", "r²SCAN": 0.04, "PBEsol": 0.06, "RPBE": 0.04}, {"member": "Σ3 (112)[1-10] symmetric tilt boundary", "r²SCAN": -0.13, "PBEsol": -0.12, "RPBE": -0.12}, {"member": "Σ9 (221)[1-10] symmetric tilt boundary", "r²SCAN": -0.25, "PBEsol": -0.23, "RPBE": -0.23}, {"member": "Σ5 (001) twist boundary", "r²SCAN": -0.14, "PBEsol": -0.11, "RPBE": -0.13}, {"member": "Σ7 (321)[-111] symmetric tilt boundary", "r²SCAN": -0.17, "PBEsol": -0.14, "RPBE": -0.16}, {"member": "Σ9 (114)[1-10] symmetric tilt boundary", "note": "The parted cell's thin grains or its second boundary changed as it relaxed. ", "r²SCAN": 0.08, "PBEsol": 0.22, "RPBE": 0.1}, {"member": "Σ5 (210)[001] symmetric tilt boundary", "note": "So its faces are metastable, and the value of a guest that disturbs them is unsure by up to about 0.5 eV.", "r²SCAN": -0.13, "PBEsol": -0.13, "RPBE": -0.13}, {"member": "Σ5 (310)[001] symmetric tilt boundary", "r²SCAN": 0.03, "PBEsol": 0.04, "RPBE": 0.03}], "agreement": {"margin": 0.05, "all methods": {"on_each_member's_sign": {"agree": 7, "disagree": 0, "too_close_to_tell": 2}, "on_each_pair's_order": {"agree": 26, "disagree": 0, "too_close_to_tell": 10}}, "PBEsol against r²SCAN": {"on_each_member's_sign": {"agree": 7, "disagree": 0, "too_close_to_tell": 2}, "on_each_pair's_order": {"agree": 26, "disagree": 0, "too_close_to_tell": 10}, "mean_difference": 0.0344, "mean_absolute_difference_as_percent_of_the_mean_size": 23.8, "mean_absolute_difference_in_changes_between_members_as_percent_of_their_mean_size": 25.0}, "RPBE against r²SCAN": {"on_each_member's_sign": {"agree": 7, "disagree": 0, "too_close_to_tell": 2}, "on_each_pair's_order": {"agree": 27, "disagree": 0, "too_close_to_tell": 9}, "mean_difference": 0.0122, "mean_absolute_difference_as_percent_of_the_mean_size": 8.5, "mean_absolute_difference_in_changes_between_members_as_percent_of_their_mean_size": 8.9}}}]}